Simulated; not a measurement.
{"material": "Immm Nb₃B₄(011) on P-3m1 SrZn₂As₂(0001)", "family": "metals on semiconductors and insulators", "design": {"substrate": "SrZn2As2", "film": "Nb3B4", "fit": 1}, "method": "One abrupt interface between two stoichiometric slabs in vacuum, at 0 K, with the film strained to the substrate. Indices are on the axes of each space group's standard setting. Each crystal was relaxed beforehand in r²SCAN+rVV10 in VASP. The learned potential PET-MAD ranked its faces and endings, and with D3 chose the arrangement, and but for magnetic metals and some other magnets set the film's thinning and inner displacements and each slab's far face, which DFT holds as they are. r²SCAN+rVV10 in our DFT code (PAW, 480 eV, dipole correction) relaxed up to 6 Å on each side of the interface, and the same atoms of each slab alone, for up to three pairs of endings. The values are those of the pair with the highest work of separation less the cost of its two cuts, which is the potential's less what the bare slabs gain in DFT. Band edges are those of the unstrained bulk crystals in HSE06, plus any spin–orbit shift from r²SCAN in VASP, lined up by the atoms' potentials in each slab's middle, and followed to the interface along any field there.", "check_against_measurements": {"summary": "The barriers were compared with published measurements on 249 pairs, whatever face was measured and with a pair's two barriers related by its measured gap, and were 0.45 eV off for electrons and 0.53 for holes (root mean square), with the largest misses on wide gaps. Their differences between two substrates under one metal beat predicting none, though for electrons only narrowly without the gaps of over 5 eV, but those between two metals on one substrate didn't: they were 0.44 eV off against 0.38, though 70% of those measured at 0.2 eV or more had the right sign. The works were compared with those of 62 pairs, mostly from liquid drops on ceramics or glass and then raised by 28% (the median by which the solid metals' calculated surface energies exceed their liquids' measured surface tensions), and were 0.76 J/m² too high on average, most of all on nitrides, SiC and diamond, and their differences were worse than predicting none (1.04 against 0.54 J/m²). The dipole is unchecked. Where two metals' barriers were calculated to differ by 0.65 eV or more, the measured difference was typically a third of that, so a ranking of metals is the calculation's, and may not hold in real contacts. The 25 electron barriers that were calculated at 0.6 eV or less, with 1.5 eV or more for holes, were 0.5 eV too low on average. About a fifth of the library was added after this comparison: most of its magnets, ordered alloys and semimetals, every crystal of over 24 atoms, and those with Pr, Nd or a noble gas. Eleven electron barriers with those metals, seven of them Cr's, were then 0.77 eV off, or 0.43 without Cr on BN, which was 2.2 eV too low. Three more were stopped unfinished.", "properties": {"electron barrier": {"bar": "missed, with an error in a change of substrate of 0.63 eV, against a bar of 0.40 and 1.31 for predicting no change", "least_change_taken_as_resolved": "0.65 eV"}, "hole barrier": {"bar": "missed, with an error in a change of substrate of 0.80 eV, against a bar of 0.40 and 1.71 for predicting no change", "least_change_taken_as_resolved": "0.8 eV"}}, "failed": {"a barrier's change between two metals on one substrate": "an error of 0.44 eV, against a bar of 0.40 and 0.38 for predicting no change", "work of separation": "an error in a change of 1.04 J/m², against a bar of 0.45 and 0.54 for predicting no change"}}, "known_limit": "Against measurements of liquid metals on crystals with a gap, this method's works of separation did worse than predicting no change. They are those of ideal, clean faces, and can be many times the measured ones, above all on diamond, SiC and nitrides.", "warnings": ["Nothing tests how far the two crystals would react in time, or whether this interface could be grown. Other faces, endings or oxygen contents can give very different values."], "substrate": {"formula": "SrZn2As2", "space_group": "P-3m1", "lattice_lengths_A": [4.202, 4.202, 7.247], "face": "(0001)", "cells_in_the_ending": 1, "outer_planes_before_relaxing": "Zn, As at 0.7 Å, Sr at 2.7 Å", "on_the_relaxed_bare_face": "each element's outermost atom lies at a depth of 0.0 Å for Zn, 0.4 Å for As and 2.5 Å for Sr", "hse06_gap_eV": 1.09, "r2scan_rvv10_gap_without_spin_orbit_coupling_eV": 0.73, "spin_orbit_coupling_included": true, "bare_ionisation_energy_eV": 4.72, "bare_electron_affinity_eV": 3.63}, "film": {"formula": "Nb3B4", "space_group": "Immm", "lattice_lengths_A": [3.141, 3.298, 14.069], "face": "(011)", "cells_in_the_ending": 1, "outer_planes_before_relaxing": "Nb, Nb at 0.6 Å, Nb at 1.2 Å, B₂ at 1.9 Å", "on_the_relaxed_bare_face": "each element's outermost atom lies at a depth of 0.0 Å for Nb and 1.7 Å for B", "note": "The lattice lengths are the unstrained crystal's, and the bare levels the strained film's.", "bare_work_function_eV": 4.16}, "fit": "4 cells of Nb₃B₄(011) on 6 of SrZn₂As₂(0001), with [31-1] along [11-20], in 91.8 Å² and 232 atoms; the film is strained by +4.2% and −3.0% in the plane and −0.2% along its normal", "values": {"electron_barrier_eV": 0.39, "hole_barrier_eV": 0.69, "work_of_separation_J_per_m2": 2.73, "shortest_distance_across_A": 2.57, "interface_dipole_eV": 0.14}, "standard_errors": {}, "definitions": {"electron_barrier_eV": "The substrate's conduction edge less the Fermi level.", "hole_barrier_eV": "The Fermi level less the substrate's valence edge.", "work_of_separation_J_per_m2": "The energy to part the interface into two relaxed slabs, with the film still strained.", "shortest_distance_across_A": "The shortest distance between an atom of the substrate and one of the film.", "interface_dipole_eV": "How far joining raises the film's levels against the substrate's, from where a common vacuum level puts them."}, "search": ["the learned potential PET-MAD, with D3's dispersion, relaxed 48 placings of 3 pairs of endings, and has a work of separation of 3.07 J/m² for this one", "SrZn₂As₂ ends, before relaxing and in one cell of its face, in Zn, As at 0.7 Å, Sr at 2.7 Å", "Nb₃B₄ ends, before relaxing and in one cell of its face, in Nb, Nb at 0.6 Å, Nb at 1.2 Å, B₂ at 1.9 Å"], "other_endings": ["in the same DFT with Nb₃B₄ ending in B₂, Nb at 0.8 Å, Nb at 1.4 Å, Nb at 2.0 Å, which ranks 0.83 J/m² behind: electron barrier 0.55 eV, hole barrier 0.54 eV, dipole +0.23 eV and work of separation 1.98 J/m², with a bare work function of 4.41 eV for Nb₃B₄ and B–Zn nearest across (its joined cell's furthest atom, of As, moved 0.54 Å)"], "bonding": "shortest distance across 2.57 Å (Nb–As, the film's atom first); contacts within 1.17 times their covalent radii and 0.7 Å of both atoms' shortest: Nb–As 10.9 per nm² at 2.57–3.25 Å, Nb–Zn 21.8 per nm² at 2.65–3.21 Å", "structure": {"cell_A": [[-8.404, 0.0, 0.0], [2.101, -10.918, 0.0], [0.0, 0.0, 53.76]], "symbols": "Zn As Sr As Zn Zn As Sr As Zn Zn As Sr As Zn Zn As Sr As Zn Zn As Sr As Zn Zn As Sr As Zn Zn As Sr As Zn Zn As Sr As Zn Zn As Sr As Zn Zn As Sr As Zn Zn As Sr As Zn Zn As Sr As Zn Zn As Sr As Zn Zn As Sr As Zn Zn As Sr As Zn Zn As Sr As Zn Zn As Sr As Zn Zn As Sr As Zn Zn As Sr As Zn Zn As Sr As Zn Zn As Sr As Zn Zn As Sr As Zn Zn As Sr As Zn Zn As Sr As Zn B B B B Nb Nb Nb B B B B Nb Nb Nb B B B B Nb Nb Nb B B B B Nb Nb Nb B B B B Nb Nb Nb B B B B Nb Nb Nb B B B B Nb Nb Nb B B B B Nb Nb Nb B B B B Nb Nb Nb B B B B Nb Nb Nb B B B B Nb Nb Nb B B B B Nb Nb Nb B B B B Nb Nb Nb B B B B Nb Nb Nb B B B B Nb Nb Nb B B B B Nb Nb Nb", "substrate_atoms": 120, "positions_from_the_learned_potential_A": [[-2.1, -6.06, 6.69], [-4.21, -4.85, 7.04], [-4.2, -7.27, 9.15], [-2.1, -6.07, 11.12], [-4.2, -4.85, 11.84], [-2.1, -6.07, 13.71], [-4.2, -4.85, 14.43], [-4.2, -7.28, 16.39], [-2.1, -6.07, 18.36], [-4.2, -4.85, 19.08], [-2.1, -6.07, 20.95], [-4.2, -4.85, 21.67], [-4.2, -7.28, 23.64], [-2.1, -6.07, 25.61], [-4.2, -4.85, 26.33], [-2.1, -6.07, 28.2], [-4.19, -4.85, 28.92], [-4.22, -7.29, 30.87], [-2.07, -5.92, 32.75], [-4.39, -4.89, 33.4], [-4.2, -2.43, 6.69], [-6.31, -1.21, 7.04], [-6.3, -3.64, 9.15], [-4.2, -2.43, 11.12], [-6.3, -1.21, 11.84], [-4.2, -2.43, 13.71], [-6.3, -1.21, 14.43], [-6.3, -3.64, 16.39], [-4.2, -2.43, 18.36], [-6.3, -1.21, 19.08], [-4.2, -2.43, 20.95], [-6.3, -1.21, 21.67], [-6.3, -3.64, 23.64], [-4.2, -2.43, 25.61], [-6.3, -1.21, 26.33], [-4.2, -2.43, 28.2], [-6.29, -1.2, 28.94], [-6.23, -3.59, 30.83], [-3.91, -2.5, 33.01], [-5.99, -1.86, 34.07], [-6.3, -6.06, 6.69], [-0.0, -4.85, 7.04], [0.0, -7.27, 9.15], [-6.3, -6.07, 11.12], [0.0, -4.85, 11.84], [-6.3, -6.07, 13.71], [0.0, -4.85, 14.43], [0.0, -7.28, 16.39], [-6.3, -6.07, 18.36], [0.0, -4.85, 19.08], [-6.3, -6.07, 20.95], [0.0, -4.85, 21.67], [0.0, -7.28, 23.64], [-6.3, -6.07, 25.61], [0.0, -4.85, 26.33], [-6.3, -6.07, 28.2], [0.02, -4.86, 28.92], [-0.08, -7.29, 30.85], [-6.37, -6.03, 32.6], [0.39, -4.96, 33.95], [-0.0, -2.43, 6.69], [-2.1, -1.21, 7.04], [-2.1, -3.64, 9.15], [0.0, -2.43, 11.12], [-2.1, -1.21, 11.84], [0.0, -2.43, 13.71], [-2.1, -1.21, 14.43], [-2.1, -3.64, 16.39], [0.0, -2.43, 18.36], [-2.1, -1.21, 19.08], [0.0, -2.43, 20.95], [-2.1, -1.21, 21.67], [-2.1, -3.64, 23.64], [0.0, -2.43, 25.61], [-2.1, -1.21, 26.33], [0.0, -2.43, 28.2], [-2.14, -1.2, 28.93], [-2.03, -3.61, 30.82], [0.17, -2.47, 32.99], [-1.89, -1.12, 33.27], [-0.0, -9.7, 6.69], [-2.1, -8.49, 7.04], [-2.1, -10.91, 9.15], [0.0, -9.7, 11.12], [-2.1, -8.49, 11.84], [0.0, -9.7, 13.71], [-2.1, -8.49, 14.43], [-4.2, -0.0, 16.39], [0.0, -9.7, 18.36], [-2.1, -8.49, 19.08], [0.0, -9.7, 20.95], [-2.1, -8.49, 21.67], [-4.2, -0.0, 23.64], [0.0, -9.7, 25.61], [-2.1, -8.49, 26.33], [0.0, -9.7, 28.2], [-2.11, -8.52, 28.94], [-2.13, -10.91, 31.03], [-0.34, -9.61, 33.7], [-2.45, -8.32, 33.49], [-4.2, -9.7, 6.69], [-6.31, -8.49, 7.04], [-6.3, -10.91, 9.15], [-4.2, -9.7, 11.12], [-6.3, -8.49, 11.84], [-4.2, -9.7, 13.71], [-6.3, -8.49, 14.43], [0.0, 0.0, 16.39], [-4.2, -9.7, 18.36], [-6.3, -8.49, 19.08], [-4.2, -9.7, 20.95], [-6.3, -8.49, 21.67], [0.0, 0.0, 23.64], [-4.2, -9.7, 25.61], [-6.3, -8.49, 26.33], [-4.2, -9.7, 28.2], [-6.32, -8.49, 28.93], [-0.02, -0.05, 30.77], [-4.49, -9.84, 32.83], [-6.45, -8.29, 33.44], [-3.46, -3.87, 47.07], [-3.53, -5.7, 47.03], [-2.09, -6.61, 46.65], [-0.62, -5.72, 46.33], [-6.84, -7.31, 45.95], [-2.36, -4.59, 45.18], [-1.03, -7.36, 44.7], [-4.24, -3.35, 44.12], [-4.24, -5.24, 43.9], [-2.73, -6.22, 43.45], [-1.16, -5.39, 43.22], [0.91, -6.83, 42.66], [-3.02, -4.16, 42.07], [-1.68, -6.94, 41.48], [0.4, -8.38, 40.89], [-4.86, -4.82, 40.67], [-3.38, -5.78, 40.26], [-1.82, -4.94, 40.03], [0.27, -6.4, 39.45], [-3.66, -3.73, 38.84], [-2.32, -6.51, 38.27], [-0.25, -7.95, 37.71], [1.33, -7.11, 37.46], [-4.04, -5.37, 37.03], [-2.45, -4.54, 36.8], [-0.39, -6.0, 36.36], [-5.86, -6.11, 35.6], [-2.88, -6.19, 35.18], [-1.88, -1.14, 47.07], [-1.95, -2.97, 47.03], [-0.52, -3.88, 46.65], [-7.44, -2.99, 46.33], [-5.26, -4.58, 45.95], [-0.78, -1.86, 45.18], [0.55, -4.63, 44.7], [-2.66, -0.62, 44.12], [-2.66, -2.51, 43.9], [-1.16, -3.49, 43.45], [0.42, -2.66, 43.22], [-5.92, -4.1, 42.66], [-1.44, -1.43, 42.07], [-0.11, -4.21, 41.48], [-6.43, -5.65, 40.89], [-3.28, -2.09, 40.67], [-1.81, -3.06, 40.25], [-0.24, -2.22, 40.03], [-6.56, -3.68, 39.44], [-2.08, -1.0, 38.85], [-0.74, -3.77, 38.22], [-7.08, -5.23, 37.63], [-5.53, -4.41, 37.4], [-2.46, -2.63, 37.03], [-0.87, -1.81, 36.75], [-7.24, -3.25, 36.2], [-4.28, -3.33, 35.72], [-1.5, -3.32, 35.04], [-6.61, -9.33, 47.07], [-0.38, -0.24, 47.03], [-7.35, -1.15, 46.65], [-5.87, -0.26, 46.33], [-3.69, -1.85, 45.95], [-5.51, -10.05, 45.18], [-6.28, -1.9, 44.7], [1.02, -8.81, 44.12], [1.01, -10.7, 43.9], [-7.98, -0.76, 43.45], [-4.31, -10.85, 43.22], [-4.34, -1.37, 42.66], [-6.17, -9.61, 42.07], [-6.94, -1.48, 41.48], [-4.85, -2.92, 40.89], [0.39, -10.28, 40.67], [-0.23, -0.33, 40.26], [-4.97, -10.41, 40.04], [-4.99, -0.96, 39.46], [1.6, -9.19, 38.87], [-7.57, -1.06, 38.24], [-5.52, -2.5, 37.65], [-3.94, -1.68, 37.45], [1.24, -10.85, 37.03], [-5.59, -10.01, 36.84], [-5.63, -0.49, 36.39], [-2.73, -0.56, 35.8], [-8.2, -0.53, 35.02], [-5.03, -6.6, 47.07], [-5.1, -8.43, 47.03], [-3.67, -9.34, 46.65], [-2.19, -8.45, 46.33], [-0.01, -10.04, 45.95], [-3.94, -7.32, 45.18], [-2.6, -10.09, 44.7], [-5.81, -6.08, 44.12], [-5.82, -7.97, 43.9], [-4.31, -8.95, 43.45], [-2.73, -8.12, 43.22], [-0.67, -9.56, 42.66], [-4.59, -6.88, 42.07], [-3.26, -9.67, 41.48], [-3.27, -0.19, 40.89], [-6.43, -7.55, 40.67], [-4.96, -8.51, 40.27], [-3.4, -7.67, 40.05], [-1.31, -9.13, 39.48], [-5.23, -6.45, 38.87], [-3.88, -9.23, 38.28], [-1.83, -10.67, 37.71], [-0.25, -9.88, 37.5], [-5.59, -8.07, 37.09], [-4.05, -7.24, 36.87], [-1.89, -8.74, 36.25], [0.99, -8.79, 35.87], [-4.48, -8.84, 35.21]], "relaxed_positions_A": [[-2.1, -6.06, 6.69], [-4.21, -4.85, 7.04], [-4.2, -7.27, 9.15], [-2.1, -6.07, 11.12], [-4.2, -4.85, 11.84], [-2.1, -6.07, 13.71], [-4.2, -4.85, 14.43], [-4.2, -7.28, 16.39], [-2.1, -6.07, 18.36], [-4.2, -4.85, 19.08], [-2.1, -6.07, 20.95], [-4.2, -4.85, 21.67], [-4.2, -7.28, 23.64], [-2.1, -6.07, 25.61], [-4.2, -4.85, 26.33], [-2.1, -6.07, 28.2], [-4.19, -4.87, 28.9], [-4.19, -7.33, 30.94], [-2.02, -6.01, 32.79], [-4.35, -4.83, 33.45], [-4.2, -2.43, 6.69], [-6.31, -1.21, 7.04], [-6.3, -3.64, 9.15], [-4.2, -2.43, 11.12], [-6.3, -1.21, 11.84], [-4.2, -2.43, 13.71], [-6.3, -1.21, 14.43], [-6.3, -3.64, 16.39], [-4.2, -2.43, 18.36], [-6.3, -1.21, 19.08], [-4.2, -2.43, 20.95], [-6.3, -1.21, 21.67], [-6.3, -3.64, 23.64], [-4.2, -2.43, 25.61], [-6.3, -1.21, 26.33], [-4.2, -2.43, 28.2], [-6.3, -1.2, 28.92], [-6.27, -3.61, 30.81], [-4.08, -2.49, 32.82], [-6.08, -1.85, 34.04], [-6.3, -6.06, 6.69], [-0.0, -4.85, 7.04], [0.0, -7.27, 9.15], [-6.3, -6.07, 11.12], [0.0, -4.85, 11.84], [-6.3, -6.07, 13.71], [0.0, -4.85, 14.43], [0.0, -7.28, 16.39], [-6.3, -6.07, 18.36], [0.0, -4.85, 19.08], [-6.3, -6.07, 20.95], [0.0, -4.85, 21.67], [0.0, -7.28, 23.64], [-6.3, -6.07, 25.61], [0.0, -4.85, 26.33], [-6.3, -6.07, 28.2], [0.01, -4.87, 28.9], [-0.01, -7.31, 30.86], [-6.33, -6.0, 32.65], [0.3, -4.97, 33.9], [-0.0, -2.43, 6.69], [-2.1, -1.21, 7.04], [-2.1, -3.64, 9.15], [0.0, -2.43, 11.12], [-2.1, -1.21, 11.84], [0.0, -2.43, 13.71], [-2.1, -1.21, 14.43], [-2.1, -3.64, 16.39], [0.0, -2.43, 18.36], [-2.1, -1.21, 19.08], [0.0, -2.43, 20.95], [-2.1, -1.21, 21.67], [-2.1, -3.64, 23.64], [0.0, -2.43, 25.61], [-2.1, -1.21, 26.33], [0.0, -2.43, 28.2], [-2.12, -1.21, 28.92], [-2.05, -3.65, 30.82], [0.1, -2.48, 32.97], [-2.05, -1.26, 33.31], [-0.0, -9.7, 6.69], [-2.1, -8.49, 7.04], [-2.1, -10.91, 9.15], [0.0, -9.7, 11.12], [-2.1, -8.49, 11.84], [0.0, -9.7, 13.71], [-2.1, -8.49, 14.43], [-4.2, 0.0, 16.39], [0.0, -9.7, 18.36], [-2.1, -8.49, 19.08], [0.0, -9.7, 20.95], [-2.1, -8.49, 21.67], [-4.2, 0.0, 23.64], [0.0, -9.7, 25.61], [-2.1, -8.49, 26.33], [0.0, -9.7, 28.2], [-2.11, -8.51, 28.93], [-2.11, -10.91, 30.97], [0.01, -9.72, 33.26], [-2.1, -8.49, 33.75], [-4.2, -9.7, 6.69], [-6.31, -8.49, 7.04], [-6.3, -10.91, 9.15], [-4.2, -9.7, 11.12], [-6.3, -8.49, 11.84], [-4.2, -9.7, 13.71], [-6.3, -8.49, 14.43], [0.0, 0.0, 16.39], [-4.2, -9.7, 18.36], [-6.3, -8.49, 19.08], [-4.2, -9.7, 20.95], [-6.3, -8.49, 21.67], [0.0, 0.0, 23.64], [-4.2, -9.7, 25.61], [-6.3, -8.49, 26.33], [-4.2, -9.7, 28.2], [-6.3, -8.5, 28.91], [-0.03, -0.03, 30.85], [-4.38, -9.93, 32.94], [-6.35, -8.3, 33.42], [-3.52, -3.8, 47.11], [-3.59, -5.64, 47.07], [-2.15, -6.54, 46.69], [-0.67, -5.65, 46.37], [-6.9, -7.24, 45.99], [-2.42, -4.52, 45.23], [-1.09, -7.29, 44.74], [-4.29, -3.28, 44.16], [-4.3, -5.18, 43.94], [-2.79, -6.15, 43.49], [-1.22, -5.32, 43.27], [0.85, -6.76, 42.7], [-3.07, -4.09, 42.11], [-1.74, -6.88, 41.52], [0.35, -8.31, 40.93], [-4.92, -4.75, 40.71], [-3.44, -5.71, 40.3], [-1.88, -4.88, 40.08], [0.22, -6.33, 39.49], [-3.72, -3.66, 38.88], [-2.37, -6.44, 38.33], [-0.27, -7.89, 37.75], [1.28, -7.07, 37.48], [-4.09, -5.31, 37.05], [-2.52, -4.49, 36.83], [-0.45, -5.92, 36.37], [-5.88, -6.05, 35.67], [-2.9, -6.18, 35.2], [-1.94, -1.07, 47.11], [-2.01, -2.91, 47.07], [-0.57, -3.81, 46.69], [-7.5, -2.92, 46.37], [-5.32, -4.51, 45.99], [-0.84, -1.79, 45.23], [0.49, -4.56, 44.74], [-2.72, -0.55, 44.16], [-2.72, -2.45, 43.94], [-1.21, -3.42, 43.49], [0.36, -2.59, 43.27], [-5.98, -4.04, 42.7], [-1.5, -1.36, 42.11], [-0.17, -4.15, 41.52], [-6.48, -5.58, 40.93], [-3.34, -2.03, 40.71], [-1.87, -2.99, 40.29], [-0.3, -2.17, 40.07], [-6.62, -3.61, 39.46], [-2.14, -0.94, 38.88], [-0.8, -3.71, 38.26], [-7.11, -5.17, 37.66], [-5.56, -4.35, 37.42], [-2.51, -2.55, 37.06], [-0.94, -1.73, 36.8], [-7.3, -3.19, 36.23], [-4.31, -3.25, 35.76], [-1.51, -3.27, 35.12], [-6.67, -9.26, 47.11], [-0.44, -0.18, 47.07], [-7.4, -1.08, 46.69], [-5.93, -0.19, 46.37], [-3.74, -1.78, 45.99], [-5.57, -9.98, 45.23], [-6.34, -1.84, 44.74], [0.96, -8.74, 44.16], [0.96, -10.64, 43.94], [-8.04, -0.69, 43.49], [-4.37, -10.78, 43.27], [-4.4, -1.31, 42.7], [-6.23, -9.55, 42.11], [-6.99, -1.42, 41.52], [-4.91, -2.85, 40.93], [0.34, -10.21, 40.71], [-0.29, -0.27, 40.29], [-5.03, -10.37, 40.09], [-5.04, -0.9, 39.49], [1.54, -9.12, 38.9], [-7.62, -1.0, 38.26], [-5.56, -2.44, 37.67], [-3.99, -1.62, 37.48], [1.18, -10.77, 37.06], [-5.68, -9.92, 36.85], [-5.71, -0.45, 36.36], [-2.78, -0.47, 35.84], [-8.32, -0.47, 35.01], [-5.09, -6.53, 47.11], [-5.16, -8.37, 47.07], [-3.73, -9.27, 46.69], [-2.25, -8.38, 46.37], [-0.07, -9.97, 45.99], [-3.99, -7.25, 45.23], [-2.66, -10.02, 44.74], [-5.87, -6.01, 44.16], [-5.87, -7.91, 43.94], [-4.37, -8.88, 43.49], [-2.79, -8.05, 43.27], [-0.72, -9.49, 42.7], [-4.65, -6.82, 42.11], [-3.32, -9.61, 41.52], [-3.33, -0.12, 40.93], [-6.49, -7.48, 40.71], [-5.02, -8.45, 40.31], [-3.46, -7.63, 40.1], [-1.36, -9.07, 39.53], [-5.3, -6.38, 38.9], [-3.96, -9.18, 38.34], [-1.88, -10.62, 37.75], [-0.3, -9.82, 37.53], [-5.66, -8.03, 37.08], [-4.11, -7.2, 36.91], [-2.03, -8.64, 36.48], [0.89, -8.74, 35.85], [-4.46, -8.79, 35.24]], "largest_force_eV_per_A": 0.054}, "run_times": ["structure search with the learned potential PET-MAD and D3 (232 atoms): 352 s on 16 vCPUs (Intel Xeon).", "r²SCAN+rVV10 potentials and edges of a bulk crystal in our DFT code (5 atoms): 5 s on 16 vCPUs (AMD EPYC).", "HSE06 band edges of a bulk crystal in our DFT code (5 atoms): 7 s on 16 vCPUs (AMD EPYC).", "r²SCAN+rVV10 relaxation of a slab in our DFT code, 5 runs (112 to 232 atoms): 77 to 2,535 s each on 16 vCPUs (Intel Xeon).", "r²SCAN+rVV10 single point of a slab in our DFT code, 2 runs (232 atoms): 854 to 969 s each on 60 vCPUs (Intel Xeon).", "r²SCAN+rVV10 single point of a slab in our DFT code, 3 runs (112 to 120 atoms): 55 to 490 s each on 16 vCPUs (Intel Xeon)."]}